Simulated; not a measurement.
{"material": "P4₂/mnm GeO₂(100) on Pn-3m Cu₂O(110)", "family": "junctions of semiconductors and insulators", "design": {"substrate": "Cu2O", "film": "GeO2", "fit": 1}, "method": "One abrupt interface between two stoichiometric slabs in vacuum, at 0 K, with the film strained to the substrate. Indices are on the axes of each space group's standard setting. Each crystal was relaxed beforehand in r²SCAN+rVV10 in VASP. The learned potential PET-MAD ranked its faces and endings, and with D3 chose the arrangement, and but for magnetic metals and some other magnets set the film's thinning and inner displacements and each slab's far face, which DFT holds as they are. r²SCAN+rVV10 in our DFT code (PAW, 480 eV, dipole correction) relaxed up to 6 Å on each side of the interface, and the same atoms of each slab alone, for up to three pairs of endings. The values are those of the pair with the highest work of separation less the cost of its two cuts, which is the potential's less what the bare slabs gain in DFT. That pair's bare substrate is then looked up in a table, made once beforehand, of the slabs that this library's calculations relaxed for the same cut of that face. The lowest in the same cell and on the same k-mesh is taken, unless one on another mesh, or in a smaller cell that tiles this one, is clearly lower. Any with more paired anions is passed over. The table's slab is run as it stands, in this cell and on this k-mesh, and here it's 0.18 J/m² lower than the search's own. So the work of separation, the substrate's bare levels and the dipole are that slab's. The bare film is the search's own, and may not be its lowest. The field that carries the joined cell's band edges to the interface is still fitted with the search's own slab. Band edges are those of the unstrained bulk crystals in HSE06, plus any spin–orbit shift, lined up by the atoms' potentials in each slab's middle, and followed to the interface along any field there. The spin–orbit shifts of Cu₂O and GeO₂ are from r²SCAN in VASP.", "check_against_measurements": {"summary": "The valence offsets were compared with published measurements on 103 pairs, whatever face was measured, and the conduction offsets on 40, many of them derived from measured gaps. They were 0.91 and 0.93 eV off (root mean square). Half of the valence offsets were within 0.38 eV, but 19 missed by over 1 eV, and the worst by 3.9 eV. Sorted afterwards, those with a face that is said to be made neutral by a partly filled plane, or with a warning of a field, did no better than predicting no change, and those with a gap of over 6 eV were about 1.2 eV off. The work and the dipole are unchecked. About a fifth of the library was added after this comparison: most of its magnets, ordered alloys and semimetals, every crystal of over 24 atoms, and those with Pr, Nd or a noble gas.", "properties": {"valence offset": {"bar": "missed, with a mean error in a change of 0.92 eV, against a bar of 0.35 and 1.76 for predicting no change", "least_change_taken_as_resolved": "0.95 eV"}, "conduction offset": {"bar": "missed, with a mean error in a change of 0.70 eV, against a bar of 0.35 and 1.42 for predicting no change", "least_change_taken_as_resolved": "0.95 eV"}}}, "warnings": ["Nothing tests how far the two crystals would react in time, or whether this interface could be grown. Other faces, endings or oxygen contents can give very different values."], "caution": "Some of these results are doubtful; see the notes after them.", "substrate": {"formula": "Cu2O", "space_group": "Pn-3m", "lattice_lengths_A": [4.24, 4.24, 4.24], "face": "(110)", "cells_in_the_ending": 1, "outer_planes_before_relaxing": "Cu, Cu₂O₂ at 1.5 Å, Cu₂ at 3.0 Å (the cut goes through a plane of Cu₂, and leaves it partly filled, with Cu)", "on_the_relaxed_bare_face": "each element's outermost atom lies at a depth of 0.0 Å for Cu and 0.4 Å for O", "hse06_gap_eV": 1.95, "r2scan_rvv10_gap_without_spin_orbit_coupling_eV": 0.79, "spin_orbit_coupling_included": true, "bare_ionisation_energy_eV": 5.28, "bare_electron_affinity_eV": 3.33}, "film": {"formula": "GeO2", "space_group": "P4_2/mnm", "lattice_lengths_A": [4.4, 4.4, 2.875], "face": "(100)", "cells_in_the_ending": 1, "outer_planes_before_relaxing": "O, Ge at 0.9 Å, O at 1.7 Å, O at 2.2 Å", "on_the_relaxed_bare_face": "each element's outermost atom lies at a depth of 0.0 Å for O and 0.9 Å for Ge", "note": "The lattice lengths are the unstrained crystal's, and the bare levels the strained film's.", "hse06_gap_eV": 3.75, "r2scan_rvv10_gap_without_spin_orbit_coupling_eV": 2.51, "spin_orbit_coupling_included": true, "bare_ionisation_energy_eV": 9.4, "bare_electron_affinity_eV": 5.65}, "fit": "2 cells of GeO₂(100) on 1 of Cu₂O(110), with [010] along [001], in 25.4 Å² and 96 atoms; the film is strained by +4.3% and −3.6% in the plane and −0.2% along its normal", "values": {"valence_offset_eV": -2.86, "conduction_offset_eV": -1.06, "work_of_separation_J_per_m2": null, "shortest_distance_across_A": 1.86, "interface_dipole_eV": 1.25, "alignment": "staggered (type II), with the lower conduction edge in GeO₂ and the higher valence edge in Cu₂O"}, "standard_errors": {"valence_offset_eV": 0.2, "conduction_offset_eV": 0.2, "interface_dipole_eV": 0.2}, "definitions": {"valence_offset_eV": "The film's valence edge less the substrate's.", "conduction_offset_eV": "The film's conduction edge less the substrate's.", "work_of_separation_J_per_m2": "The energy to part the interface into two relaxed slabs, with the film still strained.", "shortest_distance_across_A": "The shortest distance between an atom of the substrate and one of the film.", "interface_dipole_eV": "How far joining raises the film's levels against the substrate's, from where a common vacuum level puts them.", "standard_errors": "Rough allowances for tied endings, a field in a slab, charge in r²SCAN's bands or a semimetal's gap on the k-mesh. They aren't statistical, and leave out the method's own error."}, "search": ["Cu₂O ends, before relaxing and in one cell of its face, in Cu, Cu₂O₂ at 1.5 Å, Cu₂ at 3.0 Å (the cut goes through a plane of Cu₂, and leaves it partly filled, with Cu)", "GeO₂ ends, before relaxing and in one cell of its face, in O, Ge at 0.9 Å, O at 1.7 Å, O at 2.2 Å"], "other_endings": [], "bonding": "shortest distance across 1.86 Å (O–Cu, the film's atom first); contacts within 1.17 times their covalent radii and 0.7 Å of both atoms' shortest: O–Cu 3.9 per nm² at 1.86 Å", "structure": {"cell_A": [[4.24, 0.0, 0.0], [0.0, 5.996, 0.0], [0.0, 0.0, 56.0]], "symbols": "Cu Cu Cu O O Cu Cu Cu Cu O O Cu Cu Cu Cu O O Cu Cu Cu Cu O O Cu Cu Cu Cu O O Cu Cu Cu Cu O O Cu Cu Cu Cu O O Cu Cu Cu Cu O O Cu O Ge O O Ge O O Ge O O Ge O O Ge O O Ge O O Ge O O Ge O O Ge O O Ge O O Ge O O Ge O O Ge O O Ge O O Ge O O Ge O", "substrate_atoms": 48, "positions_from_the_learned_potential_A": [[1.82, 3.0, 7.27], [3.36, 4.6, 8.08], [3.36, 1.41, 8.08], [0.05, 3.0, 7.92], [2.24, 0.0, 7.95], [1.14, 0.0, 9.39], [0.92, 3.0, 9.58], [3.24, 1.52, 10.94], [3.24, 4.49, 10.93], [0.05, 0.01, 10.89], [2.15, 3.0, 10.96], [1.06, 3.0, 12.42], [1.06, 0.0, 12.42], [3.18, 4.5, 13.92], [3.18, 1.5, 13.92], [0.0, 3.0, 13.92], [2.12, 0.0, 13.92], [1.06, 0.0, 15.41], [1.06, 3.0, 15.41], [3.18, 1.5, 16.91], [3.18, 4.5, 16.91], [0.0, 0.0, 16.91], [2.12, 3.0, 16.91], [1.06, 3.0, 18.41], [1.06, 0.0, 18.41], [3.18, 4.5, 19.91], [3.18, 1.5, 19.91], [0.0, 3.0, 19.91], [2.12, 0.0, 19.91], [1.06, 0.0, 21.41], [1.06, 3.0, 21.41], [3.18, 1.5, 22.91], [3.18, 4.5, 22.91], [0.0, 0.0, 22.91], [2.12, 3.0, 22.91], [1.06, 3.0, 24.41], [1.06, 0.0, 24.41], [3.17, 4.5, 25.89], [3.17, 1.5, 25.88], [4.22, 3.01, 25.87], [2.11, 0.0, 25.89], [1.08, 5.96, 27.42], [1.06, 3.02, 27.36], [3.25, 1.54, 28.61], [3.22, 4.49, 28.75], [0.03, 0.02, 28.92], [2.19, 3.0, 28.75], [1.33, 0.63, 30.07], [0.48, 5.67, 48.73], [1.0, 1.17, 47.79], [2.07, 5.68, 47.0], [4.11, 1.18, 46.37], [3.21, 5.68, 45.56], [2.36, 1.18, 44.73], [0.24, 5.68, 44.21], [1.09, 1.18, 43.37], [1.92, 5.68, 42.52], [4.04, 1.18, 42.03], [3.21, 5.68, 41.17], [2.37, 1.18, 40.33], [0.25, 5.67, 39.83], [1.09, 1.18, 38.98], [1.92, 5.68, 38.13], [4.04, 1.18, 37.63], [3.21, 5.68, 36.78], [2.37, 1.18, 35.91], [0.22, 5.68, 35.37], [1.09, 1.18, 34.59], [1.98, 5.68, 33.75], [4.18, 1.18, 33.09], [3.18, 5.64, 32.41], [2.56, 1.13, 31.4], [0.48, 2.67, 48.73], [1.0, 4.17, 47.79], [2.07, 2.68, 47.0], [4.11, 4.18, 46.37], [3.21, 2.68, 45.56], [2.36, 4.18, 44.73], [0.24, 2.68, 44.21], [1.09, 4.18, 43.37], [1.92, 2.68, 42.52], [4.04, 4.18, 42.03], [3.21, 2.68, 41.17], [2.37, 4.18, 40.33], [0.25, 2.68, 39.83], [1.09, 4.18, 38.98], [1.92, 2.68, 38.13], [4.04, 4.18, 37.63], [3.21, 2.68, 36.78], [2.37, 4.18, 35.92], [0.23, 2.68, 35.38], [1.09, 4.18, 34.61], [1.98, 2.68, 33.74], [4.2, 4.17, 33.15], [3.13, 2.69, 32.36], [2.65, 4.19, 31.37]], "relaxed_positions_A": [[1.82, 3.0, 7.27], [3.36, 4.6, 8.08], [3.36, 1.41, 8.08], [0.05, 3.0, 7.92], [2.24, 0.0, 7.95], [1.14, 0.0, 9.39], [0.92, 3.0, 9.58], [3.24, 1.52, 10.94], [3.24, 4.49, 10.93], [0.05, 0.01, 10.89], [2.15, 3.0, 10.96], [1.06, 3.0, 12.42], [1.06, 0.0, 12.42], [3.18, 4.5, 13.92], [3.18, 1.5, 13.92], [0.0, 3.0, 13.92], [2.12, 0.0, 13.92], [1.06, 0.0, 15.41], [1.06, 3.0, 15.41], [3.18, 1.5, 16.91], [3.18, 4.5, 16.91], [0.0, 0.0, 16.91], [2.12, 3.0, 16.91], [1.06, 3.0, 18.41], [1.06, 0.0, 18.41], [3.18, 4.5, 19.91], [3.18, 1.5, 19.91], [0.0, 3.0, 19.91], [2.12, 0.0, 19.91], [1.06, 0.0, 21.41], [1.06, 3.0, 21.41], [3.18, 1.5, 22.91], [3.18, 4.5, 22.91], [0.0, 0.0, 22.91], [2.12, 3.0, 22.91], [1.06, 3.0, 24.41], [1.06, 0.0, 24.41], [3.16, 4.5, 25.91], [3.16, 1.5, 25.9], [4.21, 3.0, 25.87], [2.09, -0.0, 25.91], [1.06, 5.96, 27.44], [1.06, 3.01, 27.36], [3.21, 1.53, 28.66], [3.16, 4.49, 28.82], [-0.0, 0.01, 28.95], [2.15, 2.98, 28.79], [1.26, 0.63, 30.13], [0.52, 5.67, 48.7], [1.03, 1.17, 47.75], [2.1, 5.68, 46.97], [4.15, 1.18, 46.33], [3.25, 5.68, 45.53], [2.4, 1.18, 44.7], [0.28, 5.68, 44.17], [1.12, 1.18, 43.34], [1.96, 5.68, 42.49], [4.08, 1.19, 41.99], [3.24, 5.68, 41.14], [2.41, 1.18, 40.29], [0.29, 5.68, 39.79], [1.12, 1.18, 38.95], [1.96, 5.68, 38.1], [4.08, 1.19, 37.6], [3.24, 5.68, 36.75], [2.39, 1.18, 35.91], [0.27, 5.69, 35.37], [1.13, 1.18, 34.54], [2.02, 5.68, 33.74], [4.21, 1.19, 33.07], [3.22, 5.65, 32.37], [2.53, 1.14, 31.4], [0.52, 2.67, 48.7], [1.03, 4.17, 47.75], [2.1, 2.68, 46.97], [4.15, 4.18, 46.33], [3.25, 2.68, 45.53], [2.4, 4.18, 44.7], [0.28, 2.68, 44.17], [1.12, 4.18, 43.34], [1.96, 2.69, 42.49], [4.08, 4.18, 41.99], [3.24, 2.68, 41.14], [2.41, 4.18, 40.29], [0.29, 2.68, 39.79], [1.12, 4.18, 38.95], [1.96, 2.69, 38.1], [4.08, 4.18, 37.6], [3.24, 2.68, 36.75], [2.4, 4.18, 35.91], [0.27, 2.68, 35.37], [1.13, 4.18, 34.56], [2.01, 2.68, 33.73], [4.22, 4.18, 33.13], [3.16, 2.71, 32.32], [2.64, 4.21, 31.36]], "largest_force_eV_per_A": 0.013}, "notes_on_the_results": {"warnings": ["Cu₂O's bare levels, and so the dipole, are those of its partly filled plane, and may be far from a real surface's. So may the line-up, where the crystals hardly bond.", "The slab of GeO₂ carries a field, by which its levels are put 0.17 eV lower at the interface than in its middle. The values are less sure for that.", "In r²SCAN's narrower gaps the two crystals' bands overlap, so charge that passes between them may make the offsets too small.", "Alone, the slab of Cu₂O has rearranged, moving an atom of Cu by 1.8 Å. Its bare levels are that slab's, and the work is measured against it.", "The method joins the film to the table's slab again only where under 0.5 J/m² of work is left, so this joined cell is the search's own, and may not be the lowest. A lower one would have a higher work, and could have another line-up and dipole.", "The comparison with measurements had each search's own bare slabs and joined cell, so it doesn't test a work that is found this way."], "why_null": "Values of work_of_separation_J_per_m2 that aren't known to be sound are left out."}, "run_times": ["structure search with the learned potential PET-MAD and D3 (96 atoms): 203 s on 16 vCPUs (Intel Xeon).", "r²SCAN+rVV10 potentials and edges of a bulk crystal in our DFT code, 2 runs (6 atoms): 4 to 6 s each on 16 vCPUs (AMD EPYC).", "HSE06 band edges of a bulk crystal in our DFT code, 2 runs (6 atoms): 5 to 9 s each on 16 vCPUs (AMD EPYC).", "r²SCAN+rVV10 relaxation of a slab in our DFT code, 3 runs (48 to 96 atoms): 34 to 284 s each on 16 vCPUs (AMD EPYC, Intel Xeon).", "r²SCAN+rVV10 single point of a slab in our DFT code, 3 runs (48 to 96 atoms): 35 to 160 s each on 16 vCPUs (AMD EPYC, Intel Xeon).", "r²SCAN+rVV10 single point of the table's slab in our DFT code (48 atoms): 32 s on 16 vCPUs (AMD EPYC).", "HSE06 band edges of Cu₂O, at listed points and over the zone, in our DFT code (6 atoms): 9 s on 16 vCPUs (AMD EPYC).", "HSE06 band edges of GeO₂, at listed points and over the zone, in our DFT code (6 atoms): 7 s on 16 vCPUs (AMD EPYC)."]}